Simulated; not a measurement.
{"formula": "SrInNbO5", "space_group": "C2/c", "property": "Bader charges", "method": {"name": "r²SCAN, with Bader's analysis of the density", "program": "our DFT code", "known_error": "In our tests on over 100 crystals, our DFT code's and VASP's mean charges of an element differed by 0.01 e in the median, and by about 0.3 e at most, in perchlorates, where our DFT code's match a calculation with all the electrons."}, "notes": ["Sites are numbered by element in the order of the structure's list, and are given only where an element's atoms differ by 0.05 e or more.", "A Bader charge is not an oxidation state: in a salt it's usually smaller, and in an alloy it also counts how the atoms share the space.", "Our own script averages the atoms' charges, and gives any maximum of the density on a bond between two like atoms of a non-metal or metalloid to those atoms.", "The remaining notes are on the crystal's structure and ground state.", "In a wide-gap oxide of Ti, V, Nb, Ta, Mo or W, the gap in r²SCAN is typically 0 to 15% below the measured edge of absorption, by our tests."], "structure": {"cell": {"a": 7.104, "b": 9.598, "c": 7.69, "beta": 114.21}, "sites": [["Sr", "4e", 0, 0.3229, 0.25], ["In", "4e", 0, 0.6892, 0.25], ["Nb", "4a", 0, 0, 0], ["O", "4e", 0, 0.0514, 0.25], ["O", "8f", 0.0964, 0.1967, 0.5803], ["O", "8f", 0.2074, 0.4512, 0.9196]], "relaxed_in": "r²SCAN", "starting_structure": "a guess, made by putting other elements into a known structure and scaling its cell"}, "values": {"mean_charges_e": {"Sr": 1.67, "In": 1.88, "Nb": 2.92, "O": -1.29}, "charges_of_unlike_sites_e": {"O1": -1.26, "O2": -1.31, "O3": -1.29}, "mean_basin_volumes_Å3": {"Sr": 17.8, "In": 14.8, "Nb": 8.9, "O": 15.6}}, "ground_state": {"method": "r²SCAN", "program": "our DFT code", "energy_above_hull_meV_per_atom": 120, "magnetic_order": "none"}, "run_times": {"this_property": ["Our DFT code, r²SCAN single point with Bader charges (16 atoms, 160 k-points): 10 s on 16 vCPUs (AMD EPYC)."]}}